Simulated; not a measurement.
{"title": "Ordered monolayers of R–PO(OH)₂ (R = undec-10-enyl) on bare anatase TiO₂(101)", "method": "Plane-wave PAW DFT in VASP 6.6.1, at 0 K with no vibrations. rev-vdW-DF2 relaxed the structures, and r²SCAN+rVV10, optB88-vdW and BEEF-vdW are single points on those. The three vdW-DFs use VASP's recommended PAW datasets at 500 eV, and r²SCAN+rVV10 harder ones at 600 eV. The single points have real-space projectors, a dipole correction and on a metal a finer mesh of k-points than the relaxations. Smearing is Gaussian, of 0.15 eV on a metal and otherwise 0.03, and energies are extrapolated to none. At each density, rigid molecules with extended chains were packed from random starts, the learned potential PET-MAD-S with D3 relaxed and varied the best of those, and DFT relaxed the lowest few. The free molecule is the lowest of up to four conformers, with its chain extended. A second search on the potential began from the lowest arrangements of the heads and their protons that it had found with ethyl tails.", "known_errors": "This kind of calculation missed our marks against measured monolayers, each of which was compared at its measured density, or else at the one with the lowest energy per molecule. For 33 layers the change of work function was off by 0.5 to 0.6 eV (69 to 87%, by the functional), mostly too negative, which is about as poor as guessing one value. Only 8 of those were measured from a clean face, and there rev-vdW-DF2 was off by 0.4 eV (56%). The tilts of 22 were off by 23° (109%), mostly too large. The thicknesses of 13 were off by 18%, and the densities of 18 by 19%, both mostly too small. The energies are unchecked. A second, harder search of 55 random layers found a packing over 0.1 eV lower for 3 of them, by up to 0.3 eV (16%). It moved their changes of work function, which depend strongly on the packing, by about 0.14 eV (12%) on average, and by up to 1.6 eV. Finer k-points moved 16 layers' energies by at most 0.02 eV (0.3% on average). The layer is a perfect crystal with at most three molecules in its cell, on a flat face. So small a cell can space the heads unevenly, which overstates a layer's crowding. A real layer has disordered chains, domains and pinholes, and may rebuild the face, as thiolates do on Cu, Ag and Au by binding adatoms. The search started from the stated form of the head, with acidic protons free to move, so another form may be lower. No barrier to forming the layer, or to its falling apart, was calculated. The energies leave out the entropy that a gas loses on binding, and any solvent, so they don't by themselves say which density forms. ", "face": {"name": "bare anatase TiO₂(101)", "made": "The slab was cut from the bulk crystal, with 4 corrugated layers, of which the lowest is held. Its back is bare and relaxed. It keeps the lattice constants of r²SCAN+rVV10, and was relaxed again in each layer's own cell."}, "molecule": {"formula": "C₁₁H₂₃O₃P", "smiles": "OP(=O)(O)CCCCCCCCCC=C", "R": "undec-10-enyl"}, "equation": "R–PO(OH)₂ → RPO₃H* + H*", "notation": "* marks what is on the face, and a negative energy is downhill from the clean face and the gas. The H* is on one of the face's anions. A tilt is from the face's normal, and the thickness runs from the clean face's highest atom to each molecule's highest, both other than H, and is averaged over the cell's molecules. The change of work function is that of the vacuum level over the face, against that under the slab. It leaves out band bending.", "layers": [{"molecules_per_nm²": 5.17, "area_per_molecule_Å²": 19.3, "molecules_in_the_cell": 2, "k_points": "3×3", "energy_of_the_equation_per_molecule_eV": {"rev-vdW-DF2": -2.64, "r²SCAN+rVV10": -2.86, "optB88-vdW": -3.16, "BEEF-vdW": -1.89}, "energy_per_area_in_rev-vdW-DF2_eV_per_nm²": -13.6, "change_of_work_function_eV": {"rev-vdW-DF2": -1.16, "r²SCAN+rVV10": -1.13, "optB88-vdW": -1.17, "BEEF-vdW": -1.12}, "tilt_of_each_tail_degrees": [18, 23], "thickness_Å": 15.5, "gauche_bonds_within_the_cell's_tails": 0, "each_molecule's_bonds_to_the_face_Å": ["O–Ti 2.04", "O–Ti 2.10"], "packings_relaxed_with_the_potential": 479, "DFT's_other_packings_above_it_eV_per_molecule": [0.03, 0.17], "notes_on_the_results": {"doubts": ["Protons moved as it relaxed. In each cell the molecules have given 1 to the face, where by the equation they give 2. The values are of the relaxed structure."]}}, {"molecules_per_nm²": 3.45, "area_per_molecule_Å²": 29.0, "molecules_in_the_cell": 2, "k_points": "2×3", "energy_of_the_equation_per_molecule_eV": {"rev-vdW-DF2": -2.91, "r²SCAN+rVV10": -3.13, "optB88-vdW": -3.42, "BEEF-vdW": -2.34}, "energy_per_area_in_rev-vdW-DF2_eV_per_nm²": -10.0, "change_of_work_function_eV": {"rev-vdW-DF2": -0.92, "r²SCAN+rVV10": -0.87, "optB88-vdW": -0.92, "BEEF-vdW": -0.84}, "tilt_of_each_tail_degrees": [51, 50], "thickness_Å": 11.7, "gauche_bonds_within_the_cell's_tails": 0, "each_molecule's_bonds_to_the_face_Å": ["O–Ti 1.93", "O–Ti 2.03, O–Ti 2.04"], "packings_relaxed_with_the_potential": 480, "DFT's_other_packings_above_it_eV_per_molecule": [0.07, 0.09]}, {"molecules_per_nm²": 2.58, "area_per_molecule_Å²": 38.7, "molecules_in_the_cell": 1, "k_points": "3×3", "energy_of_the_equation_per_molecule_eV": {"rev-vdW-DF2": -3.0, "r²SCAN+rVV10": -3.31, "optB88-vdW": -3.51, "BEEF-vdW": -2.32}, "energy_per_area_in_rev-vdW-DF2_eV_per_nm²": -7.8, "change_of_work_function_eV": {"rev-vdW-DF2": -1.26, "r²SCAN+rVV10": -1.24, "optB88-vdW": -1.26, "BEEF-vdW": -1.2}, "tilt_of_each_tail_degrees": [64], "thickness_Å": 8.7, "gauche_bonds_within_the_cell's_tails": 0, "each_molecule's_bonds_to_the_face_Å": ["O–Ti 2.01, O–Ti 2.06"], "packings_relaxed_with_the_potential": 236, "DFT's_other_packings_above_it_eV_per_molecule": [0.15, 0.17]}], "between_the_densities": {"molecules_per_nm²_with_the_lowest_energy_per_molecule": {"rev-vdW-DF2": 2.58, "r²SCAN+rVV10": 2.58, "optB88-vdW": 2.58, "BEEF-vdW": 3.45}, "one_density_is_within_0.05_eV_of_the_lowest_in_every_method": true, "energy_of_each_added_molecule_eV": {"from 2.58 to 3.45 per nm²": {"rev-vdW-DF2": -2.6, "r²SCAN+rVV10": -2.6, "optB88-vdW": -3.1, "BEEF-vdW": -2.4}, "from 3.45 to 5.17 per nm²": {"rev-vdW-DF2": -2.1, "r²SCAN+rVV10": -2.3, "optB88-vdW": -2.6, "BEEF-vdW": -1.0}}, "note": "An added molecule's energy is a small difference between two layers, which magnifies their errors several times."}, "structure_of_one_layer": {"molecules_per_nm²": 5.17, "cell_Å": [[1.888, 5.124, 0.0], [-7.55, 0.0, 0.0], [0.0, 0.0, 48.0]], "atoms_Å": ["O -3.78 1.53 1.00 held", "Ti -3.78 3.12 1.88 held", "O -5.66 3.63 1.66 held", "O -3.78 5.08 2.40 held", "Ti -3.78 0.34 2.41 held", "O -3.78 2.17 3.38 held", "O -5.66 5.04 4.48", "Ti -0.00 1.65 5.32", "O -5.66 2.07 5.40", "O -0.00 3.57 5.98", "Ti -5.67 3.94 6.08", "O -0.01 0.64 6.89", "O -5.67 3.56 8.05", "Ti 0.00 0.25 8.83", "O -5.67 0.65 8.92", "O -0.00 2.12 9.57", "Ti -5.66 2.51 9.67", "O -5.64 4.33 10.41", "O -5.65 2.15 11.61", "Ti -5.64 4.03 12.38", "O -0.01 4.44 12.41", "O 0.01 0.75 13.14", "Ti -5.66 1.24 13.28", "O -5.66 2.99 13.94", "O -0.00 1.53 1.00 held", "Ti -0.00 3.12 1.88 held", "O -1.89 3.63 1.66 held", "O -0.00 5.08 2.40 held", "Ti -0.00 0.34 2.41 held", "O -0.00 2.17 3.38 held", "O -1.89 5.04 4.48", "Ti -3.78 1.66 5.32", "O -1.89 2.08 5.39", "O -3.78 3.57 5.99", "Ti -1.89 3.93 6.08", "O -3.77 0.64 6.89", "O -1.88 3.56 8.06", "Ti -3.78 0.25 8.81", "O -1.89 0.64 8.95", "O -3.78 2.12 9.55", "Ti -1.89 2.49 9.68", "O -1.91 4.34 10.43", "O -1.92 2.16 11.64", "Ti -1.92 4.04 12.33", "O -3.77 4.41 12.50", "O -3.80 0.72 13.23", "Ti -1.89 1.09 13.24", "O -1.83 2.92 13.96", "O -1.86 0.32 15.13", "P -1.74 0.79 16.57", "O -2.90 1.71 17.05", "O -0.45 1.71 16.70", "C -1.75 -0.53 17.79", "C -1.78 -0.06 19.25", "C -1.77 -1.27 20.19", "C -1.83 -0.93 21.68", "C -1.81 -2.18 22.56", "C -1.85 -1.89 24.06", "C -1.87 -3.17 24.91", "C -1.84 -2.91 26.41", "C -1.89 -4.20 27.23", "C -1.70 -4.05 28.71", "C -1.53 -2.90 29.37", "H 0.29 1.51 16.05", "H -0.89 -1.18 17.60", "H -2.65 -1.12 17.55", "H -0.92 0.60 19.47", "H -2.69 0.55 19.44", "H -2.62 -1.93 19.93", "H -0.85 -1.87 19.99", "H -0.97 -0.27 21.95", "H -2.74 -0.34 21.89", "H -2.67 -2.82 22.29", "H -0.91 -2.78 22.33", "H -2.74 -1.28 24.30", "H -0.97 -1.28 24.34", "H -2.77 -3.76 24.65", "H -1.01 -3.80 24.63", "H -2.69 -2.25 26.70", "H -0.93 -2.34 26.66", "H -1.11 -4.90 26.85", "H -2.84 -4.73 27.05", "H -1.71 -4.99 29.28", "H -1.52 -1.93 28.87", "H -1.39 -2.89 30.45", "O -4.98 3.79 16.25", "P -3.75 4.78 16.33", "O -3.95 5.93 15.33", "O -2.45 4.01 16.14", "C -3.77 5.37 18.04", "C -3.67 4.20 19.04", "C -3.72 4.64 20.50", "C -3.67 3.42 21.43", "C -3.72 3.75 22.93", "C -3.71 2.49 23.79", "C -3.72 2.77 25.30", "C -3.76 1.49 26.14", "C -3.78 1.76 27.65", "C -3.96 0.52 28.47", "C -3.26 0.20 29.56", "H -2.77 2.68 16.70", "H -4.67 5.96 18.22", "H -2.90 6.05 18.13", "H -4.48 3.48 18.85", "H -2.73 3.64 18.87", "H -2.87 5.32 20.73", "H -4.64 5.22 20.70", "H -4.52 2.75 21.19", "H -2.76 2.84 21.22", "H -2.86 4.39 23.19", "H -4.63 4.34 23.15", "H -2.82 1.88 23.54", "H -4.58 1.86 23.53", "H -2.83 3.37 25.57", "H -4.60 3.39 25.54", "H -2.89 0.85 25.89", "H -4.66 0.90 25.86", "H -4.63 2.45 27.87", "H -2.86 2.29 27.97", "H -4.76 -0.16 28.13", "H -2.46 0.84 29.93", "H -3.46 -0.72 30.12", "H -5.26 3.45 15.30", "H -2.01 3.39 14.85"]}, "run_times": ["rev-vdW-DF2 relaxation of a molecule in VASP, with the learned potential PET-MAD-S choosing the steps, 3 runs (38 atoms): 414 to 546 s each on 32 vCPUs (AMD EPYC, Intel Xeon).", "single points of a molecule in VASP, in rev-vdW-DF2, optB88-vdW, BEEF-vdW (38 atoms): 464 s on 32 vCPUs (AMD EPYC).", "single points of a molecule in VASP, in r²SCAN+rVV10 (38 atoms): 563 s on 32 vCPUs (AMD EPYC).", "search over packings with the learned potential PET-MAD-S and D3, 20 runs (74 to 148 atoms): 866 to 2,458 s each on 32 vCPUs (AMD EPYC, Intel Xeon).", "rev-vdW-DF2 relaxation in VASP, with the learned potential PET-MAD-S choosing the steps, 12 runs (72 to 148 atoms): 538 to 1,674 s each on 32 vCPUs (AMD EPYC, Intel Xeon).", "rev-vdW-DF2 relaxation in VASP, with the learned potential PET-MAD-S choosing the steps, 3 runs (48 atoms): 1,352 to 5,595 s each on 16 vCPUs (AMD EPYC).", "single points in VASP, in rev-vdW-DF2, optB88-vdW, BEEF-vdW, 4 runs (72 to 148 atoms): 498 to 1,201 s each on 32 vCPUs (AMD EPYC, Intel Xeon).", "single points in VASP, in r²SCAN+rVV10, 5 runs (48 to 148 atoms): 847 to 2,296 s each on 32 vCPUs (AMD EPYC, Intel Xeon).", "single points in VASP, in rev-vdW-DF2, with spin, 3 runs (86 to 148 atoms): 675 to 1,024 s each on 32 vCPUs (AMD EPYC, Intel Xeon).", "single points in VASP, in rev-vdW-DF2, optB88-vdW, BEEF-vdW (48 atoms): 981 s on 16 vCPUs (AMD EPYC).", "search over packings with the learned potential PET-MAD-S and D3, 10 runs (61 to 86 atoms): 234 to 637 s each on 16 vCPUs (AMD EPYC, Intel Xeon)."]}